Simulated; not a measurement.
{"subject": "a clean grain boundary", "material": "TiN (rock salt)", "boundary": "Σ3 (110) twist boundary", "method": "Plane-wave PAW DFT in our DFT code, at 0 K, without vibrations or spin–orbit coupling. The cell is a periodic bicrystal of 106 atoms, with two equivalent boundaries about 14 Å apart. r²SCAN relaxed its atoms (to 0.01 eV/Å, from a shaken start in place of the program's test for saddles) and its third vector, with the other two held at r²SCAN's bulk lattice. The boundary's energy is the bicrystal's excess over the perfect crystal, on the same k-points in the plane. The work of separation is the energy to part one boundary into two faces in the same repeat, so it has no plastic work and no larger reconstruction. The faces are as the cut leaves them, and may keep part of the boundary. r²SCAN relaxed the faces on a coarser mesh, and their energy is on the bicrystal's. The values in PBEsol and RPBE are single points on r²SCAN's structures, scaled evenly to each method's own bulk volume. The bicrystal's mesh has 84 k-points, a Gaussian smearing of 0.15 eV is extrapolated to none, and the smooth cutoff's middle is 510 eV in r²SCAN, 480 eV in PBEsol and 480 eV in RPBE. The search for lower electronic states was on for these energies.", "search": "Potentials only proposed the structures. 1,356 trials, many with annealing, varied the grains' slide and the boundary's number of atoms, in repeats of up to 2 coincidence cells, at the crystal's own composition. Most ran on the learned potential NEP89, and the learned potential PET-MAD ranked the best. The first two searches, which were independent, ended on the same energy. r²SCAN relaxed 4 candidates, and this is the lowest that ended soundly, or the simplest within 0.003 J/m² plus 0.7% of it. The cut is the weakest that the potential found among 76 flat and wavy ones.", "lab_check": "Our energies of conducting compounds' boundaries have no lab check, as we found no usable measurement.", "our_tests": "These are of samples from all our crystals. Of 62 boundaries searched again, about three times as long and from other seeds, 4 fell by 3 to 5% in energy and no other by over 1%. In 30, grains 1.7 times as thick changed the energy by 1.3% on average (at most 6.5%), and the excess volume by 0.03 Å (10% of its mean). Relaxing 13 again, with no symmetry and the program's own tolerances and test for saddles, left 12 within 0.5%, while one grain of the other transformed. On six, VASP's r²SCAN was within 3% of our DFT code's in the work of separation, and in the energy within 4%, or 0.003 J/m² for a twin of 0.02.", "doubts": ["Its work of separation is an upper bound, as a larger repeat or a further search may find a weaker cut."], "geometry": {"disorientation_deg": 60.0, "lower_grain's_directions": {"x": "[1-12]", "y": "[1-1-1]"}, "r²SCAN_lattice_constants_A": [4.232, 4.232, 4.232], "in_series": ["twist on (110), at 70.5° (the twist angle)"]}, "boundary_energy_J_m2": {"r²SCAN": 2.566, "PBEsol": 2.748, "RPBE": 2.1}, "work_of_separation_J_m2": {"r²SCAN": 3.19, "PBEsol": 3.26, "RPBE": 2.45}, "agreement": "The methods agree on the sign of the boundary's energy, and span 25% of r²SCAN's value. The methods agree on the sign of the work of separation, and span 25% of r²SCAN's value.", "r²SCAN_plain_faces": {"about": "r²SCAN relaxed the perfect crystal's slab, 14 Å thick or more and in its smallest repeat, at the flat cut on this plane that the potential found weakest. Where the grains' planes differ, it's the mean of their two slabs. The work to those faces is the work of that cleaving less the boundary's energy.", "work_of_cleaving_the_perfect_crystal_J_m2": 5.93, "work_of_separation_to_those_faces_J_m2": 3.36}, "r²SCAN_form": {"about": "A bond joins unlike atoms within 2.64 Å, so any between like atoms go uncounted. An atom is disturbed if its nearest shells, of twelve or more atoms, lie, as a root mean square, over a tenth of the shortest bond from their places in either grain. A hole's radius is the distance from its middle to the nearest nucleus. Counts are for one boundary.", "excess_volume_A3_per_A2": 0.82, "repeat_in_coincidence_cells": 1, "repeat's_area_A2": 38.0, "the_boundary's_plane_is": "no mirror or glide plane", "disturbed_atoms_per_nm2": 63.2, "net_bonds_missing_per_nm2": 26.3, "bonds_cut_in_separation_per_nm2": 10.5, "shortest_distances_A": {"bicrystal": {"N–N": 2.81, "N–Ti": 1.95, "Ti–Ti": 2.82}, "bulk": {"N–N": 2.99, "N–Ti": 2.12, "Ti–Ti": 2.99}}, "roomiest_hole's_radius_A": {"bicrystal": 2.34, "bulk": 1.83}}, "r²SCAN_sites": {"about": "The 12 most disturbed of the boundary's unlike sites, and then the bulk's.", "columns": ["element", "height_over_the_boundary_A", "in_each_repeat", "bonds", "shortest_bond_A", "mean_bond_A", "voronoi_volume_A3", "bader_charge_e"], "rows": [["Ti", 0.64, 2, 5, 1.96, 2.07, 10.9, 1.9], ["N", 0.77, 2, 4, 1.96, 2.0, 11.9, -1.61], ["Ti", 0.79, 2, 4, 1.98, 2.03, 12.4, 1.56], ["N", 0.68, 2, 5, 2.05, 2.09, 11.3, -1.83], ["Ti", 2.22, 2, 5, 2.0, 2.07, 11.0, 1.78], ["N", 2.14, 2, 5, 1.98, 2.08, 11.2, -1.77], ["Ti", 2.08, 2, 6, 2.05, 2.11, 9.4, 1.88], ["Ti", 2.26, 2, 5, 2.01, 2.09, 11.2, 1.61], ["N", 2.18, 2, 5, 1.96, 2.08, 11.0, -1.68], ["N", 2.13, 2, 6, 2.03, 2.14, 9.8, -1.85], ["Ti", 3.56, 2, 6, 2.06, 2.12, 9.5, 1.86], ["N", 3.65, 2, 6, 2.08, 2.1, 9.3, -1.87], ["Ti", "bulk", null, 6, 2.12, 2.12, 9.5, 1.83], ["N", "bulk", null, 6, 2.12, 2.12, 9.5, -1.83]]}, "r²SCAN_other_forms": [{"repeat_in_coincidence_cells": 1, "boundary_energy_J_m2": 2.705, "excess_volume_A3_per_A2": 1.02}, {"repeat_in_coincidence_cells": 2, "boundary_energy_J_m2": 2.729, "excess_volume_A3_per_A2": 0.82}], "r²SCAN_structure": {"about": "The relaxed bicrystal, in Cartesian Å. One boundary lies at z = 14.11, and the other at about 1.", "cell": [[5.183, 0.0, 0.0], [0.0, 7.33, 0.0], [2.578, -0.089, 28.071]], "atoms": ["Ti 2.53 3.70 0.03", "N 2.74 0.08 0.05", "N 0.85 2.53 0.14", "Ti 4.49 1.05 0.19", "Ti 1.90 6.33 1.45", "N 3.43 4.84 1.51", "N 0.15 7.29 1.59", "Ti 5.12 3.67 1.61", "Ti 4.31 6.10 2.91", "N 0.86 4.89 2.94", "N 4.33 2.45 2.97", "N 2.58 7.31 3.00", "Ti 0.80 1.17 3.04", "Ti 2.65 3.68 3.08", "Ti 3.45 1.23 4.39", "Ti 1.69 6.06 4.46", "N 5.18 0.01 4.46", "N 3.46 4.89 4.47", "N 1.73 2.44 4.47", "Ti 5.22 3.67 4.51", "Ti 0.90 1.23 5.95", "Ti 4.31 6.12 5.96", "Ti 2.58 3.66 5.97", "N 2.59 0.00 5.97", "N 4.32 2.43 5.97", "N 0.86 4.89 6.00", "N 3.45 4.89 7.46", "Ti 1.71 6.10 7.46", "N 5.18 0.00 7.46", "Ti 5.18 3.67 7.46", "Ti 3.47 1.23 7.47", "N 1.73 2.44 7.47", "N 4.32 2.44 8.93", "N 0.86 4.90 8.96", "N 2.60 0.00 8.96", "Ti 2.61 3.67 8.96", "Ti 0.87 1.21 8.97", "Ti 4.29 6.10 8.97", "Ti 5.15 3.66 10.42", "N 1.73 2.44 10.46", "N 3.45 4.89 10.46", "N 5.19 -0.01 10.47", "Ti 3.49 1.27 10.47", "Ti 1.73 6.10 10.54", "Ti 2.53 3.65 11.85", "Ti 4.38 6.16 11.89", "N 2.61 0.02 11.93", "N 6.04 4.88 11.96", "N 4.32 2.44 11.98", "Ti 6.06 1.23 12.02", "Ti 5.25 3.66 13.32", "N 5.03 0.04 13.34", "N 1.75 2.49 13.42", "Ti 3.29 1.00 13.47", "Ti 5.88 6.28 14.74", "N 4.34 4.80 14.79", "N 2.44 7.25 14.87", "Ti 2.66 3.63 14.89", "Ti 3.46 6.05 16.19", "N 1.73 4.84 16.23", "N 3.44 2.41 16.25", "N 5.19 7.26 16.29", "Ti 1.78 1.12 16.33", "Ti 5.12 3.64 16.37", "Ti 4.31 1.19 17.67", "N 2.59 -0.03 17.75", "Ti 6.08 6.02 17.75", "N 4.31 4.84 17.75", "N 6.04 2.39 17.75", "Ti 2.55 3.63 17.78", "Ti 3.46 6.08 19.24", "N 5.18 -0.05 19.25", "N 3.45 2.39 19.26", "Ti 5.19 3.60 19.26", "Ti 6.88 1.19 19.27", "N 6.91 4.84 19.28", "N 2.59 -0.05 20.75", "Ti 2.58 3.63 20.75", "Ti 4.31 1.16 20.75", "N 4.31 4.85 20.75", "N 6.04 2.40 20.76", "Ti 6.05 6.06 20.77", "Ti 6.89 1.18 22.23", "N 6.91 4.84 22.24", "N 3.45 2.39 22.25", "Ti 3.45 6.08 22.25", "Ti 5.18 3.61 22.25", "N 5.18 -0.04 22.25", "N 6.04 2.40 23.72", "Ti 6.07 6.05 23.73", "Ti 2.57 3.64 23.74", "N 4.32 4.85 23.74", "N 2.58 -0.04 23.75", "Ti 4.30 1.16 23.76", "Ti 5.21 3.61 25.22", "N 6.91 4.85 25.25", "N 3.45 2.40 25.25", "Ti 6.87 1.22 25.25", "N 5.17 -0.06 25.25", "Ti 3.45 6.05 25.33", "Ti 2.64 3.60 26.63", "Ti 5.98 6.12 26.67", "N 2.57 -0.02 26.71", "N 4.32 4.83 26.75", "N 6.03 2.40 26.77", "Ti 4.30 1.19 26.81"]}, "notes_on_the_results": {"doubts": ["In r²SCAN, PBEsol and RPBE the cleaved cell is spin-polarised."]}, "run_times": ["search for the boundary's low forms, on the learned potential NEP89 (in LAMMPS) and the learned potential PET-MAD, 2 runs: 1,149 to 1,153 s each on 16 vCPUs (AMD EPYC, Intel Xeon).", "r²SCAN relaxation of the bulk, in our DFT code (2 atoms): 16 s on 16 vCPUs (AMD EPYC).", "r²SCAN relaxation of one form of the boundary, with single points of it and of the perfect crystal, in our DFT code, 3 runs (100 to 106 atoms): 377 to 769 s each on 16 vCPUs (AMD EPYC, Intel Xeon).", "r²SCAN relaxation of one form of the boundary, with single points of it and of the perfect crystal, in our DFT code (200 atoms): 495 s on 32 vCPUs (Intel Xeon).", "r²SCAN single points of the bicrystal and the perfect crystal, in our DFT code, 3 runs (106 to 200 atoms): 881 to 1,498 s each on 32 vCPUs (AMD EPYC 9755, Intel Xeon).", "search for the weakest cut, on the learned potential PET-MAD (106 atoms): 136 s on 16 vCPUs (AMD EPYC).", "r²SCAN relaxation and single point of the cleaved cell, in our DFT code (106 atoms): 3,975 s on 32 vCPUs (AMD EPYC 9755).", "PBEsol relaxation of the bulk, in our DFT code (2 atoms): 14 s on 16 vCPUs (AMD EPYC).", "PBEsol single points of the bicrystal and the perfect crystal, in our DFT code (106 atoms): 989 s on 16 vCPUs (Intel Xeon).", "PBEsol single point of the cleaved cell, in our DFT code (106 atoms): 1,936 s on 32 vCPUs (Intel Xeon).", "RPBE relaxation of the bulk, in our DFT code (2 atoms): 17 s on 16 vCPUs (AMD EPYC).", "RPBE single points of the bicrystal and the perfect crystal, in our DFT code (106 atoms): 1,834 s on 16 vCPUs (Intel Xeon).", "RPBE single point of the cleaved cell, in our DFT code (106 atoms): 571 s on 32 vCPUs (Intel Xeon).", "search for the perfect crystal's weakest flat cut, on the learned potential PET-MAD (20 atoms): 16 s on 8 vCPUs (AMD EPYC).", "r²SCAN relaxation and single point of the cleaved cell, in our DFT code (20 atoms): 631 s on 8 vCPUs (Intel Xeon)."]}